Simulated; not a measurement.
{"what": "One Ar atom of 25 eV hits amorphous SiO₂ with 1.4 free OH per nm², along the normal, as an ion from a plasma would", "aimed_at": "a point 0.1 Å from the highest Si atom", "series": "Other records change one of the energy, the projectile, the angle, the aim and the surface.", "method": "Born–Oppenheimer dynamics on r²SCAN forces from plane-wave PAW DFT in VASP, at a cutoff of 400 eV, with the PAW files O_GW_new, Si_GW, H_GW and Ar_GW, the Γ point, Gaussian smearing of 0.08 eV and no dipole correction. Our script moved the atoms by velocity Verlet, with a varying time step. The slab was relaxed in r²SCAN, to forces of 0.12 eV/Å, and starts at rest, with no thermal or zero-point motion. The Ar arrives as a neutral atom with 25 eV far from the surface, and stands for an ion that has been neutralised on its way in. The atoms at the slab's back are on weak springs, with friction and a mass of at least 16 daltons, so that they take up the shock as a deep solid would. Atoms over 6.8 Å to the side of the first contact have a weaker friction, which takes up what would have spread sideways, unless the projectile has touched them or they're off their sites. Spin-polarised states are tried as atoms come loose. They're also tried every 70 steps while a bond is broken. From 491 fs on, up to 32 more trials come every four steps while a recoil of B, C, N, O, S, Se, Mo or W that has been torn from its bonds has no moment, or has come back with a high spin (when a lower one is tried), and up to 20 of them every ten steps while a bond is broken and there's no spin. A torn recoil counts as loose. If a trial's state is lower, and the atom or group that gains the moment is loose, that gets the difference back as motion, having been pulled back by too high a state. Otherwise the difference is lost. Whatever comes clear of the slab is taken out of the cell, and its energy is corrected for the rest of its way by calculating it and the slab apart. The run ends 60 fs after the last atom had 1 eV or was on its way out, or at a limit of time or steps. It goes on for up to 510 fs after the hardest collision while a halogen, or a projectile heavier than He, is driven in and most of the energy is potential, since it may then rebound. This one first stopped at 163 fs, and was continued in case a displaced atom had been slow only at its turning point. If a bond has changed, an atom other than H is over 2 Å from its place, or the slab has gained or lost an atom, it's then relaxed with its back held, which is a sudden quench.", "surface": "The slab was cut from a glass that the learned potential PET-MAD-S 1.6 quenched from the melt, and that r²SCAN+rVV10 relaxed to zero stress. Its lower part is held, and the cut bonds there are capped with H or OH. That potential chose which silanols to condense, and annealed the top, and r²SCAN+rVV10 then chose among several forms. This is one patch of 1.5 nm² of one glass, whose sites differ from each other and from other patches'. It has strained small rings, and hollows about 5 Å deep. Its two silanols are a vicinal pair, with no hydrogen bond. One top Si is strongly flattened, and may be unusually reactive. For this impact it was repeated sideways, to 2 times the area. The cell is Si₅₈O₁₁₆H₁₆, over 290 Å², and 10.0 Å thick. Here only 38 atoms count as its back, and the rest are free.", "known_errors": "This is one trajectory, and no yield or mean. The first collision changes smoothly with the aim and the energy, but what leaves and what damage stays can change wholly with a shift of a few tenths of an Å, as a real surface's vibrations would bring. The surface is undamaged, where one under a plasma is soon disordered. The electrons stay in their ground state, so an ion's neutralisation energy and any heating of the electrons are left out. Along the part of its path that lies no more than 1 Å outside the slab, Lindhard and Scharff's formula puts the projectile's loss to them at 0.3 eV (1% of its energy), which is only a rough guide for so slow an atom, and ignores the slab's gap, which should lessen it. The usual cells' sizes and frictions were tested with the learned potential NEP89 and a ZBL repulsion, on 780 impacts of Ar at 25 to 75 eV on 13 surfaces, against cells of about 800 to 1,500 atoms, which for the amorphous ones were wider but no deeper. The projectile's fate was the same in 97%, and the energy that it kept differed by a mean 0.4% of the impact's. Where either cell lost an atom off its top, both lost as many in about 70%. The counts of broken bonds differed by 28% of their mean. This sort of impact hasn't been checked against measurements.", "doubts": ["Some of these results are doubtful; see the notes after them."], "depths": "Depths count down from the host's top, which is the highest atom of its own elements in the slab at rest, outside any loose molecule, and are negative above that. Bonds are judged by distance.", "first_atoms_near_the_line_of_flight_in_r²SCAN": [{"atom": "O", "depth_Å": 0.0, "off_the_line_by_Å": 1.28, "bonded_to": "1 Si and 1 H", "its_shortest_bond_Å": 0.97, "Bader_charge_e": -1.51}, {"atom": "H", "depth_Å": -0.15, "off_the_line_by_Å": 1.96, "bonded_to": "1 O", "its_shortest_bond_Å": 0.97, "Bader_charge_e": 0.72}, {"atom": "Si", "depth_Å": 0.97, "off_the_line_by_Å": 0.1, "bonded_to": "4 O", "its_shortest_bond_Å": 1.62, "Bader_charge_e": 3.21}, {"atom": "O", "depth_Å": 0.55, "off_the_line_by_Å": 1.53, "bonded_to": "2 Si", "its_shortest_bond_Å": 1.66, "Bader_charge_e": -1.6}], "outcome_in_r²SCAN": "The Ar is reflected, and keeps 3.37 eV (13.5% of its energy). Nothing else leaves within 513 fs. No bond is left broken or new.", "the_trajectory_in_r²SCAN": {"fs": 513, "steps": 400, "the_projectile's_greatest_depth_Å": -0.35, "its_closest_approaches_Å": {"H": 2.28, "O": 1.86, "Si": 1.59}, "what_came_clear": [{"what": "Ar", "through": "the top", "clear_after_fs": 103, "kinetic_energy_far_away_eV": 3.37, "degrees_from_the_normal": 36, "turned_by_degrees": 144, "cost_of_the_rest_of_its_way_when_taken_out_eV": 0.01}], "greatest_kinetic_energy_of_one_of_the_slab's_atoms_eV": {"O": {"in_the_trajectory": 5.43, "from_a_head-on_collision_of_two_free_atoms": 20.42}, "Si": {"in_the_trajectory": 3.86, "from_a_head-on_collision_of_two_free_atoms": 24.24}, "H": {"in_the_trajectory": 0.71, "from_a_head-on_collision_of_two_free_atoms": 2.4}}, "where_the_energy_is_at_the_end_eV": {"the_motion_of_all_that_left": 3.37, "the_motion_of_all_that_stayed": 5.12, "potential_energy": 4.37, "taken_up_by_friction": 13.5, "lost_by_the_total's_error": -1.36}, "some_steps": {"columns": ["fs", "the projectile's depth, Å", "its kinetic energy, eV", "its nearest atom, Å", "the slab's kinetic energy, eV", "the potential energy, eV"], "rows": [[1.2, -3.07, 25.01, "O 3.33", 0.0, -0.02], [7.1, -2.42, 24.85, "O 2.74", 0.0, 0.13], [13.1, -1.78, 23.54, "O 2.21", 0.05, 1.38], [19.4, -1.13, 18.12, "O 1.87", 1.23, 5.61], [28.3, -0.49, 5.2, "Si 1.59", 7.78, 11.99], [49.3, -0.58, 2.55, "O 2.30", 11.06, 11.33], [65.8, -1.1, 3.35, "O 3.03", 10.92, 10.69], [80.8, -1.59, 3.38, "O 3.62", 9.23, 12.4], [95.8, -2.08, 3.38, "O 3.65", 8.5, 13.05], [136.0, null, null, null, 10.57, 10.24], [502.0, null, null, null, 4.98, 4.8]]}}, "the_hardest_collision": {"about": "The step with the greatest force on the projectile, before anything had left. Its potential energy counts from the slab at rest and the projectile far away, and is a single point in each method on r²SCAN's structures.", "fs": 28.3, "depth_Å": -0.49, "nearest_atom": "Si", "distance_Å": 1.59, "r²SCAN_force_eV_per_Å": 33.9, "the_projectile's_kinetic_energy_eV": 5.2, "potential_energy_eV": {"r²SCAN": 11.99, "r²SCAN+rVV10": 11.87, "PBEsol": 11.43, "RPBE": 12.54}, "the_methods'_spread": "1.11 eV, which is 4% of the impact's energy"}, "starting_structure": {"about": "36 atoms at and beneath the first contact, relaxed in r²SCAN. All places are in Cartesian Å, with x and y from the aim, and z from the host's top. The line of flight crosses x = y = 0 at z = -0.97.", "cell": [[11.864, 12.041, 0.0], [-12.232, 12.041, 0.0], [0.0, 0.0, 24.0]], "r²SCAN_gap_on_these_k-points_eV": 5.86, "atoms": ["H 0.15 -1.95 0.15", "O 0.62 -1.12 0.00", "O -4.28 0.32 -0.36", "H -4.22 1.28 -0.50", "O 0.68 1.37 -0.55", "O -3.68 -2.16 -0.64", "O -2.69 -4.56 -0.69", "O -1.71 -0.21 -0.81", "Si -0.09 -0.03 -0.97", "O 3.04 3.17 -1.00", "Si -3.26 -0.65 -1.16", "Si -3.99 -3.67 -1.21", "Si 1.74 2.24 -1.49", "O -1.26 5.05 -1.60", "Si 4.15 4.06 -1.87", "O 0.74 3.30 -2.20", "O 2.42 1.05 -2.39", "O 0.22 -0.27 -2.58", "O -1.36 -4.80 -2.70", "Si -0.22 4.47 -2.77", "O -3.43 -0.49 -2.79", "O -4.22 -3.36 -2.79", "Si 1.68 -0.12 -3.28", "O 2.29 -1.66 -3.39", "O 2.58 -4.38 -3.60", "Si -3.84 0.62 -3.90", "O -1.13 3.86 -3.97", "O -2.63 1.71 -3.98", "Si -1.08 -4.12 -4.14", "O 0.27 -3.23 -4.16", "Si 1.88 -3.02 -4.22", "O 4.42 0.78 -4.38", "Si -2.53 3.24 -4.48", "O -2.35 -3.16 -4.55", "O 1.80 0.52 -4.79", "Si 3.24 0.75 -5.52"]}, "notes_on_the_results": {"doubts": ["The total energy rose by up to 1.36 eV (5% of the impact's energy).", "The run reached its limit of steps at 513 fs, so more might yet have happened."]}, "run_times": ["r²SCAN relaxation in VASP, 2 runs (190 atoms): 3,736 to 6,048 s each on 32 vCPUs (Intel Xeon).", "single points of a free atom or molecule in VASP, in several spin states (r²SCAN) (1 atoms): 32 s on 16 vCPUs (AMD EPYC).", "a leg of a r²SCAN trajectory in VASP, 8 runs (191 atoms): 538 to 7,471 s each on 32 vCPUs (AMD EPYC, Intel Xeon).", "r²SCAN relaxation in VASP, after an impact, 2 runs (190 atoms): 772 to 8,107 s each on 32 vCPUs (AMD EPYC, Intel Xeon).", "single points in VASP (r²SCAN, r²SCAN+rVV10, PBEsol, RPBE), 2 runs (190 to 191 atoms): 674 to 952 s each on 32 vCPUs (AMD EPYC).", "single points of a free atom or molecule in VASP, in several spin states (r²SCAN, r²SCAN+rVV10, PBEsol, RPBE) (1 atoms): 54 s on 16 vCPUs (AMD EPYC).", "r²SCAN single point in VASP, with Bader's charges by critic2 (190 atoms): 335 s on 32 vCPUs (AMD EPYC)."]}